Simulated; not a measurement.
{"property": "ideal shear strength", "host": "InAs", "host_structure": "zinc-blende", "load": "shear on (1 1 1) along [1 1 -2]", "hydrostatic_pressure_GPa": -2, "series": ["The ideal strength of zinc-blende InAs in shear on (1 1 1) along [1 1 -2], by pressure"], "definition": "The crystal's (1 1 1) planes, whose normal is z, are sheared evenly towards [1 1 -2], which is x, with its atoms and the other five stresses relaxed. The pressure, which is negative in tension, is applied first and kept. Strains are from that state, and stresses are beyond it. The ideal strength is the first peak of the true stress against the engineering strain, along a path that keeps the cell's periodicity and the symmetry that the load leaves. It is an upper bound for a crystal with no defects, and real ones usually fail far below it.", "method": "r²SCAN, PBEsol and RPBE each relaxed the crystal and followed its own path, in VASP 6.6.1 (a patched build), in a cell of 2 atoms with 4,096 k-points and Gaussian smearing of 0.1 eV. All values are from plane waves to 600 eV and the PAW datasets In_d_GW and As_d. Stresses were corrected for the basis's Pulay stress. An optimiser of ours relaxed whatever the load's symmetry leaves free, until what was left should change the stress by about 1% or 0.02 GPa, though a point, even the peak, can be some 6% high where the crystal is about to give way. The highest point was then nudged, within that symmetry, and relaxed again more tightly. A fall of under 2% or 0.03 GPa isn't counted as a peak. The peak is the highest calculated point, so its strain can be off by half a step, and its stress can be about 2% low. HSE06 is a single point at r²SCAN's peak, on 125 k-points. Its stress is the slope of its energy along that path, with r²SCAN's change to the finer mesh added, so it only estimates its own peak. The runs had no spin, and at the highest stress a start from parallel moments found no lower state. r²SCAN's path was tested near its highest stress, and further back if it was unstable there. The test took the phonons by finite displacements (Phonopy), at the 8 wavevectors of a supercell of 16 atoms with 108 k-points, and long waves in every direction from the elastic constants under that stress. It misses instabilities at other wavevectors, and any that has healed by that strain. Wavevectors are in the conventional cell's reciprocal vectors. Gaps are those on the k-mesh. There is no spin–orbit coupling, zero-point motion or temperature.", "known_errors": "Values of this sort haven't been checked against measurements. In a sample of cases, a finer k-mesh with less smearing moved most peaks by under 1%, but several metals' by up to 7%. Where a curve pauses, the mesh can also decide whether that pause counts as the first peak, and so change the value severalfold. Single points in a second code, our DFT code, on the same structures gave most peak stresses within 2%, and all over 1 GPa within 6%. Where PBEsol's peak was estimated in the same way as HSE06's, as a test, it missed that functional's own by 1% at the median, but by over 10% in a few cases.", "peak_stress_GPa": {"r2SCAN": 4.2, "PBEsol": 3.49, "RPBE": 3.75, "HSE06": 4.83}, "agreement": "The methods span 1.34 GPa, or 33% of their mean size.", "strain_at_the_peak_percent": {"r2SCAN": 38.5, "PBEsol": 35.0, "RPBE": 42.0}, "how_the_path_ends": {"r2SCAN, PBEsol and RPBE": "The stress passes through a smooth peak."}, "earlier_instability": "In r²SCAN no tested phonon or long wave is clearly unstable at a strain of 35.0%, where the stress is 98% of its highest.", "unstrained_crystal": {"space_group": "F-43m (216)", "conventional_cell_to_which_the_indices_refer": {"r2SCAN": {"a_ang": 6.188}, "PBEsol": {"a_ang": 6.167}, "RPBE": {"a_ang": 6.365}}, "structure_r2SCAN": {"cell_ang": [[-1.263, 2.188, 3.572], [-1.263, -2.188, 3.572], [2.526, 0.0, 3.572]], "atoms_ang": ["In 0.000 0.000 0.000", "As 0.000 0.000 2.679"]}}, "path_r2SCAN": {"columns": ["strain_percent", "stress_GPa", "enthalpy_meV_per_atom", "volume_change_percent", "strain_along_z_percent", "the_In–As_bond_that_stretches_most_ang", "gap_eV"], "rows": ["0.0 | 0.0 | 0.0 | 0.0 | 0.0 | 2.679 | 0.0", "1.4 | 0.31 | 0.4 | 0.0 | 0.0 | 2.68 | 0.0", "3.5 | 0.75 | 2.5 | 0.0 | 0.0 | 2.681 | 0.0", "7.0 | 1.41 | 9.6 | -0.1 | 0.0 | 2.684 | 0.12", "10.5 | 1.99 | 20.8 | -0.3 | 0.0 | 2.689 | 0.15", "14.0 | 2.48 | 35.7 | -0.5 | 0.0 | 2.696 | 0.16", "17.5 | 2.9 | 53.6 | -0.8 | 0.0 | 2.704 | 0.16", "21.0 | 3.24 | 74.2 | -1.2 | -0.2 | 2.713 | 0.17", "24.5 | 3.53 | 97.0 | -1.7 | -0.3 | 2.724 | 0.16", "28.0 | 3.77 | 121.7 | -2.3 | -0.6 | 2.734 | 0.0", "31.5 | 3.96 | 147.8 | -3.0 | -0.9 | 2.746 | 0.0", "35.0 | 4.12 | 175.0 | -3.7 | -1.2 | 2.758 | 0.0", "38.5 | 4.2 | 203.2 | -4.7 | -1.6 | 2.77 | 0.0", "42.0 | 4.2 | 231.5 | -5.7 | -2.0 | 2.782 | 0.0", "45.5 | 4.15 | 259.2 | -6.9 | -2.5 | 2.792 | 0.0", "49.0 | 4.03 | 286.0 | -8.1 | -3.0 | 2.803 | 0.0"]}, "tests_of_stability_r2SCAN": {"columns": ["strain_percent", "lowest_phonon", "stiffness_of_the_softest_long_wave_GPa"], "rows": ["35.0 | 1.03 THz at q = (0.5, 0.5, -0.5) | 3.3"]}, "path_PBEsol_strain_percent_and_stress_GPa": "0.0 0.0; 1.4 0.29; 3.5 0.7; 7.0 1.31; 10.5 1.85; 14.0 2.3; 17.5 2.67; 21.0 2.97; 24.5 3.2; 28.0 3.38; 31.5 3.48; 35.0 3.49; 38.5 3.41", "path_RPBE_strain_percent_and_stress_GPa": "0.0 0.0; 1.4 0.26; 3.5 0.65; 7.0 1.22; 10.5 1.74; 14.0 2.18; 17.5 2.55; 21.0 2.87; 24.5 3.12; 28.0 3.33; 31.5 3.5; 35.0 3.63; 38.5 3.73; 42.0 3.75; 45.5 3.71; 49.0 3.59", "at_the_highest_stress_r2SCAN": {"space_group": "Cm (8)", "stresses_xx_yy_zz_yz_xz_xy_GPa_tension_positive": [0.0, -0.01, -0.02, 0.0, 4.2, 0.0], "bonds_in_the_cell_with_their_lengths_unstrained_and_here_ang": ["2 In–As: 2.68 to 2.77", "2 In–As: 2.68 to 2.66"], "structure": {"cell_ang": [[0.21, 2.297, 3.515], [0.21, -2.297, 3.515], [3.707, 0.0, 3.515]], "atoms_ang": ["In -0.045 0.000 0.052", "As 1.077 0.000 2.584"]}}, "gaps_there_on_HSE06's_mesh_eV": {"HSE06": 0.14, "r2SCAN": 0.0}, "run_times": ["r²SCAN relaxation of the crystal, in VASP, 2 runs (2 atoms): 88 to 173 s each on 16 vCPUs (AMD EPYC).", "r²SCAN relaxations along the path, in VASP, 4 runs (2 atoms): 1,325 to 1,545 s each on 16 vCPUs (AMD EPYC, Intel Xeon).", "r²SCAN single point at the peak, and a trial of moments, in VASP (2 atoms): 1,085 s on 16 vCPUs (AMD EPYC).", "HSE06 single point at the peak, in VASP (2 atoms): 1,334 s on 32 vCPUs (AMD EPYC).", "r²SCAN single point at the peak, in VASP (2 atoms): 44 s on 16 vCPUs (AMD EPYC).", "r²SCAN phonons and stiffness of the unstrained crystal, in VASP (32 atoms): 4,674 s on 32 vCPUs (AMD EPYC).", "r²SCAN phonons and stiffness of the strained crystal, in VASP (16 atoms): 7,743 s on 32 vCPUs (Intel Xeon).", "PBEsol relaxation of the crystal, in VASP (2 atoms): 51 s on 16 vCPUs (AMD EPYC).", "PBEsol relaxations along the path, in VASP, 2 runs (2 atoms): 249 to 1,246 s each on 16 vCPUs (AMD EPYC).", "RPBE relaxation of the crystal, in VASP (2 atoms): 60 s on 16 vCPUs (Intel Xeon).", "RPBE relaxations along the path, in VASP, 2 runs (2 atoms): 654 to 1,312 s each on 16 vCPUs (AMD EPYC)."]}